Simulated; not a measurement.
{"material": "amorphous Ge₂₀Te₈₀", "family": "chalcogenide glasses", "design": {"Ge": 20, "As": 0, "Sb": 0, "Si": 0, "Ga": 0, "chalcogens": {"Te": 100}}, "nominal_atomic_percent": {"Ge": 20, "Te": 80.0}, "method": "One small cell of this glass, which a learned potential quenched from the melt. r²SCAN-D3 in the DFT code relaxed the atoms without spin, in a cell whose volume the potential had set, and HSE06 was run on the result. A gap lies between a cell's highest filled and lowest empty levels at Γ. The gap without tail states leaves about four orbitals per hundred atoms out of each band. The formation energy is from the elements' crystals, with no correction. The quench is many orders of magnitude faster than any real melt's, and the glass has no hydrogen or pores, so a deposited film may be denser or lighter. This composition may crystallise or unmix when it is really melted. In tests r²SCAN-D3 lowered the potential's resting cells by 20 to 75 meV/atom, so the potential's structures are approximate.", "check_against_measurements": "None of these values has been checked against measurements.", "atoms_in_the_cell": {"Ge": 16, "Te": 64}, "shows_crystalline_order": false, "formation_energy_ev_per_atom": 0.074, "r2scan_gap_ev": 0.226, "r2scan_gap_without_tail_states_ev": 0.823, "hse06_gap_ev": 0.352, "hse06_gap_without_tail_states_ev": 1.135, "relaxation": {"converged": true, "steps": 15, "energy_change_ev": -2.528, "largest_force_left_ev_per_angstrom": 0.051}, "structure_from_the_learned_potential": {"cubic_cell_side_angstrom": 14.225, "positions_angstrom": {"Ge": [[4.004, 11.651, 5.415], [2.213, 3.926, 1.207], [1.438, 2.534, 10.506], [13.858, 13.506, 9.47], [6.858, 11.107, 3.103], [11.75, 2.733, 9.312], [3.672, 10.152, 1.4], [5.103, 1.1, 5.384], [0.502, 11.575, 14.019], [6.861, 4.878, 12.809], [2.756, 13.166, 11.227], [0.775, 10.751, 3.569], [5.979, 2.797, 1.005], [13.86, 4.901, 3.039], [9.188, 5.053, 10.099], [3.26, 3.997, 7.287]], "Te": [[7.903, 1.809, 2.517], [11.546, 5.294, 9.034], [11.517, 13.548, 11.152], [6.867, 9.504, 5.196], [2.922, 4.918, 13.1], [6.238, 2.315, 12.678], [2.451, 13.548, 8.681], [13.086, 4.183, 5.417], [2.444, 8.362, 14.186], [8.881, 10.034, 12.229], [5.291, 12.94, 11.787], [2.096, 5.74, 3.068], [8.536, 12.932, 0.2], [3.188, 9.42, 3.912], [9.874, 1.648, 7.865], [1.572, 12.861, 5.224], [0.376, 7.458, 10.577], [12.613, 12.237, 7.444], [6.728, 3.18, 5.093], [13.827, 9.408, 8.629], [14.072, 1.903, 8.382], [1.122, 11.111, 11.537], [0.416, 4.547, 11.919], [12.404, 8.139, 12.339], [11.077, 9.726, 10.465], [2.633, 12.526, 0.965], [0.535, 0.732, 3.085], [13.809, 8.87, 5.098], [11.758, 0.148, 5.869], [5.208, 10.22, 11.323], [3.495, 7.623, 7.832], [1.621, 0.867, 12.545], [10.277, 8.909, 0.08], [8.391, 11.396, 8.795], [6.039, 5.401, 1.009], [5.384, 5.268, 6.5], [8.031, 12.964, 6.522], [7.783, 7.139, 9.409], [12.1, 6.617, 2.122], [10.279, 8.287, 7.058], [9.291, 11.945, 2.684], [6.197, 9.961, 0.839], [1.404, 5.851, 7.169], [11.667, 1.976, 11.816], [10.933, 2.914, 4.178], [2.303, 10.16, 8.056], [9.72, 1.185, 0.443], [9.234, 6.128, 5.687], [12.575, 13.253, 2.893], [9.446, 5.187, 12.697], [5.863, 10.165, 8.603], [0.014, 9.256, 1.007], [3.715, 1.905, 1.901], [13.95, 2.902, 1.196], [10.226, 4.618, 1.978], [7.904, 7.449, 3.663], [3.847, 3.13, 9.674], [5.649, 13.962, 7.559], [7.866, 2.872, 9.442], [12.568, 12.992, 0.026], [11.237, 9.784, 4.869], [5.225, 13.225, 3.464], [5.678, 6.508, 11.103], [2.663, 2.04, 5.696]]}}, "structure_relaxed_by_dft": {"cubic_cell_side_angstrom": 14.225, "positions_angstrom": {"Ge": [[4.217, 11.637, 5.301], [2.139, 3.753, 1.23], [1.191, 2.637, 10.436], [13.676, 13.542, 9.687], [7.153, 11.121, 2.918], [11.302, 2.551, 9.334], [3.917, 9.875, 1.348], [4.405, 1.043, 5.228], [0.803, 11.339, 13.955], [6.937, 5.047, 12.943], [2.671, 13.272, 11.12], [1.012, 10.663, 3.314], [5.993, 2.794, 1.031], [13.779, 4.864, 3.033], [8.865, 5.052, 10.079], [3.263, 4.032, 7.334]], "Te": [[7.887, 2.031, 2.831], [11.198, 5.125, 8.909], [11.35, 13.576, 11.148], [7.25, 9.931, 5.284], [2.762, 4.648, 13.046], [6.561, 2.424, 12.622], [2.219, 13.437, 8.548], [13.008, 4.138, 5.412], [2.935, 8.133, 13.96], [9.16, 9.999, 12.272], [5.195, 13.314, 11.807], [1.986, 5.731, 2.943], [8.87, 13.175, 0.003], [3.341, 9.248, 3.826], [9.622, 1.246, 7.764], [1.597, 12.62, 5.242], [0.238, 7.376, 10.038], [12.585, 12.218, 7.563], [6.462, 2.762, 5.63], [0.05, 9.443, 8.191], [13.737, 1.833, 8.481], [1.293, 11.058, 11.438], [0.258, 4.612, 11.934], [12.202, 7.826, 11.892], [11.287, 10.039, 10.447], [2.923, 12.271, 0.962], [0.683, 0.359, 3.412], [13.837, 8.746, 4.596], [11.689, 0.198, 6.142], [5.612, 10.617, 11.543], [3.927, 7.589, 8.04], [1.22, 0.843, 12.337], [10.802, 9.06, 0.091], [8.327, 12.286, 8.781], [5.868, 5.421, 1.067], [5.225, 5.2, 6.069], [7.547, 13.027, 6.176], [7.582, 7.153, 9.263], [11.965, 6.65, 2.467], [10.55, 8.766, 7.167], [9.634, 11.446, 2.008], [6.466, 9.54, 0.961], [1.628, 6.122, 7.433], [11.079, 1.977, 11.886], [10.454, 3.327, 4.588], [2.782, 10.242, 8.099], [9.898, 1.324, 0.944], [9.338, 6.422, 6.265], [12.729, 12.984, 2.831], [9.488, 5.454, 12.612], [6.19, 10.418, 8.838], [0.42, 8.867, 0.545], [3.71, 1.773, 1.871], [13.873, 2.861, 1.326], [10.11, 4.644, 2.111], [7.667, 7.317, 4.235], [3.707, 3.099, 9.753], [4.981, 13.753, 7.437], [7.437, 2.935, 9.635], [12.923, 12.852, 0.04], [11.362, 9.931, 4.778], [5.549, 13.218, 3.423], [5.712, 6.707, 11.341], [2.142, 2.361, 5.739]]}}, "run_times": ["a learned potential's quench at 0.5 K/ps in LAMMPS, 4 melts to a run, 4 runs (400 atoms): 4,425 to 6,934 s each on 4 vCPUs (AMD EPYC, Intel Xeon).", "a learned potential's quench of 6 small cells in LAMMPS (80 atoms): 239 s on 4 vCPUs (AMD EPYC).", "r²SCAN-D3 relaxation, 6 runs (80 atoms): 156 to 658 s each on 16 vCPUs (AMD EPYC, Intel Xeon).", "r²SCAN-D3 single point, 6 runs (80 atoms): 8 to 53 s each on 16 vCPUs (AMD EPYC, Intel Xeon).", "HSE06 single point, 6 runs (80 atoms): 32 to 57 s each on 16 vCPUs (AMD EPYC, Intel Xeon)."]}